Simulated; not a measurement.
{"series": "Ni clusters on TiN(111), with a full layer of O in the places of the next N", "what_changes": "the number of atoms", "about": "These values are gathered from the members' own records, and the series may have further members that aren't given here. A pair of members is compared in the methods that have both. The methods disagree on it if two put it in opposite orders, each by more than any stated margin, and it's otherwise too close to tell if one is within that margin. Signs are counted likewise. A percentage is null where the mean size is within the margin. Agreement between methods doesn't show that they're right.", "quantities": [{"quantity": "heaped less flat, for the whole cluster (positive if flat is lower), in eV", "methods_and_checks": ["Slab DFT in our DFT code, on the lowest flat and heaped clusters that a search with learned potentials and DFT found. Each semilocal method relaxed those, and any hybrid's or VASP's values are single points. A positive binding is a gain. One that breaks or much stretches a bond of the slab counts as reacted, and is used only where no other was found, or where most clusters react. A cluster is heaped if an atom sits on top of others, or stands over 1.2 Å above one and clearly further from the slab, so an upright one counts. Any other is called flat, and can be tilted, puckered or even three-dimensional. Either may be a saddle. This method missed our own marks against measurements. In r²SCAN+rVV10, dimers' binding on metals had a median error of 47% (0.09 eV; always guessing the measured median gives 34%), too strong in 6 of 14, with the right sign in 10 of 11 changes over 0.1 eV. Lone atoms' binding, nearly all on metals, had a median error of 26% (0.53 eV; always guessing the measured median gives 15%), too strong in 21 of 26, with the right sign in 48 of 62 changes over 0.1 eV. Whether the flat cluster of six is the lower gave the observed wetting in 50 of 59 pairs, and wrongly said 'wets' in 9 and 'does not wet' in 0, while guessing that metals alone are wetted gets 50. No nitride, silica or passivated face was among these. The search can miss a form's lowest cluster, and the slab, its mesh or a sheet's cell can be too small. A search of twice the effort from another seed, on 25 random pairs whose surface mostly stays intact, ended over 0.1 eV lower for 8 of 129 structures and as much higher for 1 (by at most 1.2 eV, or 11% of that one's binding against free atoms). It found 6 forms that the first hadn't, and missed 3. With a denser mesh (and a metal one layer thicker) or a wider sheet, the binding per atom of 12 clusters of four against free atoms moved by at most 0.09 eV (2%). Heaped less flat moved by at most 0.11 eV (10% of its mean size), but for one case whose new search missed the lowest heap, by 2.0 eV."], "members": [{"member": "2 atoms", "note": "Its own record lists doubts.", "r²SCAN+rVV10": 0.51, "RPBE": 0.3}, {"member": "3 atoms", "note": "Its own record lists doubts.", "r²SCAN+rVV10": 0.73, "RPBE": 0.22}, {"member": "4 atoms", "note": "Its own record lists doubts.", "r²SCAN+rVV10": -0.29, "RPBE": -0.85}, {"member": "5 atoms", "note": "Its own record lists doubts.", "r²SCAN+rVV10": -0.2, "RPBE": -0.87}, {"member": "6 atoms", "note": "Its own record lists doubts.", "r²SCAN+rVV10": -0.12, "RPBE": -0.68}], "agreement": {"margin": 0.05, "RPBE against r²SCAN+rVV10": {"on_each_member's_sign": {"agree": 5, "disagree": 0}, "on_each_pair's_order": {"agree": 8, "disagree": 1, "too_close_to_tell": 1}, "mean_difference": -0.502, "mean_absolute_difference_as_percent_of_the_mean_size": 135.7, "mean_absolute_difference_in_changes_between_members_as_percent_of_their_mean_size": 35.3}}}, {"quantity": "binding of the last atom, against a lone adatom, in eV", "methods_and_checks": ["Slab DFT in our DFT code, on the lowest flat and heaped clusters that a search with learned potentials and DFT found. Each semilocal method relaxed those, and any hybrid's or VASP's values are single points. A positive binding is a gain. One that breaks or much stretches a bond of the slab counts as reacted, and is used only where no other was found, or where most clusters react. A cluster is heaped if an atom sits on top of others, or stands over 1.2 Å above one and clearly further from the slab, so an upright one counts. Any other is called flat, and can be tilted, puckered or even three-dimensional. Either may be a saddle. This method missed our own marks against measurements. In r²SCAN+rVV10, dimers' binding on metals had a median error of 47% (0.09 eV; always guessing the measured median gives 34%), too strong in 6 of 14, with the right sign in 10 of 11 changes over 0.1 eV. Lone atoms' binding, nearly all on metals, had a median error of 26% (0.53 eV; always guessing the measured median gives 15%), too strong in 21 of 26, with the right sign in 48 of 62 changes over 0.1 eV. Whether the flat cluster of six is the lower gave the observed wetting in 50 of 59 pairs, and wrongly said 'wets' in 9 and 'does not wet' in 0, while guessing that metals alone are wetted gets 50. No nitride, silica or passivated face was among these. The search can miss a form's lowest cluster, and the slab, its mesh or a sheet's cell can be too small. A search of twice the effort from another seed, on 25 random pairs whose surface mostly stays intact, ended over 0.1 eV lower for 8 of 129 structures and as much higher for 1 (by at most 1.2 eV, or 11% of that one's binding against free atoms). It found 6 forms that the first hadn't, and missed 3. With a denser mesh (and a metal one layer thicker) or a wider sheet, the binding per atom of 12 clusters of four against free atoms moved by at most 0.09 eV (2%). Heaped less flat moved by at most 0.11 eV (10% of its mean size), but for one case whose new search missed the lowest heap, by 2.0 eV."], "members": [{"member": "2 atoms", "note": "Its own record lists doubts.", "r²SCAN+rVV10": -0.04, "RPBE": -0.18}, {"member": "3 atoms", "note": "Its own record lists doubts.", "r²SCAN+rVV10": 1.46, "RPBE": 1.47}, {"member": "4 atoms", "note": "Its own record lists doubts.", "r²SCAN+rVV10": 0.78, "RPBE": 1.4}, {"member": "5 atoms", "note": "Its own record lists doubts.", "r²SCAN+rVV10": 0.88, "RPBE": 0.69}, {"member": "6 atoms", "note": "Its own record lists doubts.", "r²SCAN+rVV10": 0.88, "RPBE": 0.64}], "agreement": {"margin": 0.05, "RPBE against r²SCAN+rVV10": {"on_each_member's_sign": {"agree": 4, "disagree": 0, "too_close_to_tell": 1}, "on_each_pair's_order": {"agree": 7, "disagree": 2, "too_close_to_tell": 1}, "mean_difference": 0.012, "mean_absolute_difference_as_percent_of_the_mean_size": 29.7, "mean_absolute_difference_in_changes_between_members_as_percent_of_their_mean_size": 61.9}}}, {"quantity": "energy per atom over the bulk metal, in eV", "methods_and_checks": ["Slab DFT in our DFT code, on the lowest flat and heaped clusters that a search with learned potentials and DFT found. Each semilocal method relaxed those, and any hybrid's or VASP's values are single points. A positive binding is a gain. One that breaks or much stretches a bond of the slab counts as reacted, and is used only where no other was found, or where most clusters react. A cluster is heaped if an atom sits on top of others, or stands over 1.2 Å above one and clearly further from the slab, so an upright one counts. Any other is called flat, and can be tilted, puckered or even three-dimensional. Either may be a saddle. This method missed our own marks against measurements. In r²SCAN+rVV10, dimers' binding on metals had a median error of 47% (0.09 eV; always guessing the measured median gives 34%), too strong in 6 of 14, with the right sign in 10 of 11 changes over 0.1 eV. Lone atoms' binding, nearly all on metals, had a median error of 26% (0.53 eV; always guessing the measured median gives 15%), too strong in 21 of 26, with the right sign in 48 of 62 changes over 0.1 eV. Whether the flat cluster of six is the lower gave the observed wetting in 50 of 59 pairs, and wrongly said 'wets' in 9 and 'does not wet' in 0, while guessing that metals alone are wetted gets 50. No nitride, silica or passivated face was among these. The search can miss a form's lowest cluster, and the slab, its mesh or a sheet's cell can be too small. A search of twice the effort from another seed, on 25 random pairs whose surface mostly stays intact, ended over 0.1 eV lower for 8 of 129 structures and as much higher for 1 (by at most 1.2 eV, or 11% of that one's binding against free atoms). It found 6 forms that the first hadn't, and missed 3. With a denser mesh (and a metal one layer thicker) or a wider sheet, the binding per atom of 12 clusters of four against free atoms moved by at most 0.09 eV (2%). Heaped less flat moved by at most 0.11 eV (10% of its mean size), but for one case whose new search missed the lowest heap, by 2.0 eV."], "members": [{"member": "2 atoms", "note": "Its own record lists doubts.", "r²SCAN+rVV10": 2.35, "RPBE": 2.31}, {"member": "3 atoms", "note": "Its own record lists doubts.", "r²SCAN+rVV10": 1.86, "RPBE": 1.79}, {"member": "4 atoms", "note": "Its own record lists doubts.", "r²SCAN+rVV10": 1.78, "RPBE": 1.55}, {"member": "5 atoms", "note": "Its own record lists doubts.", "r²SCAN+rVV10": 1.72, "RPBE": 1.54}, {"member": "6 atoms", "note": "Its own record lists doubts.", "r²SCAN+rVV10": 1.67, "RPBE": 1.55}], "agreement": {"margin": 0.04, "RPBE against r²SCAN+rVV10": {"on_each_member's_sign": {"agree": 5, "disagree": 0}, "on_each_pair's_order": {"agree": 7, "disagree": 0, "too_close_to_tell": 3}, "mean_difference": -0.128, "mean_absolute_difference_as_percent_of_the_mean_size": 6.8, "mean_absolute_difference_in_changes_between_members_as_percent_of_their_mean_size": 32.7}}}]}